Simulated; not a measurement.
{"formula": "NbMoSe5", "space_group": "P2_1/m", "property": "orbital make-up of the electronic states", "method": {"name": "r²SCAN+rVV10, with Löwdin's projections of the states", "program": "our DFT code", "known_error": "In our tests on 61 crystals, our DFT code and VASP agreed within 0.05 eV on a centre and 1 point on a share nine times in ten, but another choice of orbitals often changes a share by 10 to 60% of itself, and typically moves a centre by 0.1 eV, or by 0.3 for an early metal's d and 0.7 for a metal's p."}, "notes": ["Our DFT code projects the states on free atoms' orbitals, made orthogonal by Löwdin's method, and our own script averages over energy, so counts and shares are approximate.", "A shell's centre is the mean energy of the middle 80% of its filled states, over all its element's atoms, and its marks are the means around their 10% and 90% points. Its count includes its share of the bonds, so a formally empty shell has one too.", "Energies are from the Fermi level, and states are counted down to −17 eV. A shell may have gaps between its marks, so its centre is a mean and needn't be a level. Weight in a distant band can pull a mark far out, and the centre too.", "Densities of states are of both spins, and are converged to about 5%, except beside narrow peaks and in dips. Those at the Fermi level are averaged over about 0.1 eV, so beside a steep edge they take in its tail.", "The rest of the states lies in shells that aren't named, such as most elements' outer s, or in no orbital, as between the atoms. Most metals' empty p shells aren't projected on, so their neighbours' counts and shares take in part of that weight.", "These states are calculated without spin–orbit coupling, which would split Se 4p."], "structure": {"cell": {"a": 9.414, "b": 3.446, "c": 10.261, "beta": 113.05}, "sites": [["Nb", "2e", 0.2181, 0.25, 0.1359], ["Mo", "2e", 0.9604, 0.25, 0.5898], ["Se", "2e", 0.2496, 0.25, 0.4113], ["Se", "2e", 0.5525, 0.25, 0.7423], ["Se", "2e", 0.6621, 0.25, 0.9897], ["Se", "2e", 0.8256, 0.25, 0.3277], ["Se", "2e", 0.9923, 0.25, 0.8626]], "relaxed_in": "r²SCAN+rVV10", "starting_structure": "a guess, made by putting other elements into another crystal's structure, and relaxing or resizing it with learned potentials"}, "values": {"filled_shells": {"Nb 4d": {"electrons_per_atom": 4.1, "centre_eV": null, "lower_mark_eV": null, "upper_mark_eV": -1.1}, "Mo 4d": {"electrons_per_atom": 5.1, "centre_eV": -3.17, "lower_mark_eV": -7.3, "upper_mark_eV": -1.1}, "Se 4p": {"electrons_per_atom": 4.2, "centre_eV": -3.92, "lower_mark_eV": -6.2, "upper_mark_eV": -1.7}}, "states_at_the_fermi_level_per_eV_per_atom": 0.19, "mean_states_per_eV_per_atom_in_ranges_from_the_fermi_level": {"−1.5 to 0 eV": 0.3, "−0.3 to 0 eV": 0.21, "0 to 0.3 eV": 0.2, "0 to 1.5 eV": 0.57}, "shares_at_the_fermi_level_percent": {"Se 4p": 39, "Nb 4d": 33, "Mo 4d": 25, "the rest": 3}, "states_at_the_fermi_level_per_eV_per_atom_of_its_element": {"Nb 4d": 0.43, "Mo 4d": 0.33, "Se 4p": 0.1}}, "ground_state": {"method": "r²SCAN+rVV10", "program": "our DFT code", "energy_above_hull_meV_per_atom": 61, "magnetic_order": "none"}, "notes_on_the_results": {"notes": ["Part of Nb 4d lies far down, among the s bands, which pull its lower mark down to −9.6 eV, and can pull its centre too, which comes out at −3.65 eV, so neither is given as a value.", "Within 1.5 eV of the Fermi level the density of states, per eV and atom and averaged over about 0.1 eV, is highest (1.05) at +1.00 eV. Within 1.5 eV of the Fermi level it is lowest (0.16) at −0.70 eV."]}, "run_times": {"this_property": ["Our DFT code, r²SCAN+rVV10 single point with density of states (14 atoms, 160 k-points, 1,064-point k-mesh for the density of states): 84 s on 16 vCPUs (Intel Xeon)."]}}